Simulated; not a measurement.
{"material": "Fm-3m YN(100) on F-43m CdS(110)", "family": "junctions of semiconductors and insulators", "design": {"substrate": "CdS F-43m", "film": "YN", "fit": 1}, "method": "One abrupt interface between two stoichiometric slabs in vacuum, at 0 K, with the film strained to the substrate. Each crystal was relaxed beforehand in r²SCAN+rVV10 in VASP. The learned potential PET-MAD ranked its faces and endings, and with D3 chose the arrangement, and but for a ferromagnet set the film's thinning and inner displacements and each slab's far face, which DFT holds as they are. r²SCAN+rVV10 in our DFT code (PAW, 480 eV, dipole correction) relaxed up to 6 Å on each side of the interface, and the same atoms of each slab alone, for up to three pairs of endings. The values are those of the pair with the highest work of separation less what its two cuts cost in the potential. Band edges are those of the unstrained bulk crystals in HSE06, plus any spin–orbit shift from r²SCAN in VASP, lined up by the atoms' potentials in each slab's middle, and followed to the interface along any field there.", "check_against_measurements": {"summary": "The valence offsets were compared with published measurements on 103 pairs, whatever face was measured, and the conduction offsets on 40, many of them derived from measured gaps. They were 0.91 and 0.93 eV off (root mean square). Half of the valence offsets were within 0.38 eV, but 19 missed by over 1 eV, and the worst by 3.9 eV. Sorted afterwards, those with a face that is said to be made neutral by a partly filled plane, or with a warning of a field, did no better than predicting no change, and those with a gap of over 6 eV were about 1.2 eV off. The work and the dipole are unchecked. About a fifth of the library was added after this comparison: most of its magnets, ordered alloys and semimetals, every crystal of over 24 atoms, and those with Pr, Nd or a noble gas.", "properties": {"valence offset": {"bar": "missed, with a mean error in a change of 0.92 eV, against a bar of 0.35 and 1.76 for predicting no change", "least_change_taken_as_resolved": "0.95 eV"}, "conduction offset": {"bar": "missed, with a mean error in a change of 0.70 eV, against a bar of 0.35 and 1.42 for predicting no change", "least_change_taken_as_resolved": "0.95 eV"}}}, "known_limit": "Our DFT code often warns that a k-mesh, which is shifted off Γ, lacks the crystal's symmetry. For 107 bulk crystals with that warning, the HSE06 gaps were within 0.1 eV of VASP's. Its effect on the slabs is untested.", "warnings": ["Nothing tests whether the two crystals would react, or whether this interface could be grown. Other faces, endings or oxygen contents can give very different values."], "substrate": {"formula": "CdS", "space_group": "F-43m", "lattice_lengths_A": [5.862, 5.862, 5.862], "face": "(110)", "cells_in_the_ending": 1, "outer_planes_before_relaxing": "CdS, CdS at 2.1 Å", "hse06_gap_eV": 2.11, "spin_orbit_coupling_included": true, "bare_ionisation_energy_eV": 6.69, "bare_electron_affinity_eV": 4.58}, "film": {"formula": "YN", "space_group": "Fm-3m", "lattice_lengths_A": [4.887, 4.887, 4.887], "face": "(100)", "cells_in_the_ending": 1, "outer_planes_before_relaxing": "YN, YN at 2.4 Å", "hse06_gap_eV": 1.06, "spin_orbit_coupling_included": true, "bare_ionisation_energy_eV": 4.12, "bare_electron_affinity_eV": 3.05}, "fit": "6 cells of YN(100) on 3 of CdS(110), with [011] along [1-1-2], in 72.9 Å² and 186 atoms; the film is strained by +3.9% and −2.1% in the plane and −0.3% along its normal", "values": {"valence_offset_eV": 0.97, "conduction_offset_eV": -0.08, "work_of_separation_J_per_m2": 0.73, "shortest_distance_across_A": 2.31, "interface_dipole_eV": -1.61, "alignment": "between types I and II, as the two conduction edges are nearly level"}, "standard_errors": {}, "definitions": {"valence_offset_eV": "The film's valence edge less the substrate's.", "conduction_offset_eV": "The film's conduction edge less the substrate's.", "work_of_separation_J_per_m2": "The energy to part the interface into two relaxed slabs, with the film still strained.", "shortest_distance_across_A": "The shortest distance between an atom of the substrate and one of the film.", "interface_dipole_eV": "How far joining raises the film's levels against the substrate's, from where a common vacuum level puts them."}, "search": ["the learned potential PET-MAD, with D3's dispersion, relaxed 32 placings, and has a work of separation of 0.86 J/m² for this one", "CdS ends, before relaxing and in one cell of its face, in CdS, CdS at 2.1 Å", "YN ends, before relaxing and in one cell of its face, in YN, YN at 2.4 Å"], "other_endings": [], "bonding": "shortest distance across 2.31 Å (N–Cd, the film's atom first); contacts within 1.17 times their covalent radii and 0.7 Å of both atoms' shortest: N–Cd 2.7 per nm² at 2.31–2.38 Å, Y–S 4.1 per nm² at 2.81–2.91 Å, Y–Cd 2.7 per nm² at 3.51–3.60 Å", "structure": {"cell_A": [[4.145, 5.862, 0.0], [-8.29, 5.862, 0.0], [0.0, 0.0, 60.48]], "symbols": "Cd S Cd S Cd S Cd S Cd S Cd S Cd S Cd S Cd S Cd S Cd S Cd S Cd S Cd S Cd S Cd S Cd S Cd S Cd S Cd S Cd S Cd S Cd S Cd S Cd S Cd S Cd S Cd S Cd S Cd S Cd S Cd S Cd S Y N Y N Y N Y N Y N Y N Y N Y N Y N Y N Y N Y N Y N Y N Y N Y N Y N Y N Y N Y N Y N Y N Y N Y N Y N Y N Y N Y N Y N Y N Y N Y N Y N Y N Y N Y N Y N Y N Y N Y N Y N Y N Y N Y N Y N Y N Y N Y N Y N Y N Y N Y N Y N Y N Y N Y N Y N Y N Y N Y N", "substrate_atoms": 66, "positions_from_the_learned_potential_A": [[-4.14, 6.3, 8.29], [-2.06, 7.45, 7.64], [-2.07, 8.83, 9.74], [-4.14, 10.28, 9.91], [-4.14, 5.91, 11.98], [-2.07, 7.37, 11.88], [-2.07, 8.79, 13.99], [-4.15, 10.26, 13.99], [-4.15, 5.86, 16.06], [-2.07, 7.33, 16.06], [-2.07, 8.79, 18.13], [-4.15, 10.26, 18.13], [-4.15, 5.86, 20.2], [-2.07, 7.33, 20.2], [-2.07, 8.79, 22.28], [-4.15, 10.26, 22.28], [-4.21, 5.79, 24.38], [-2.11, 7.23, 24.28], [-2.13, 8.53, 26.42], [-3.96, 10.32, 26.4], [-4.46, 5.54, 28.58], [-2.25, 6.94, 28.34], [0.01, 0.44, 8.29], [-6.21, 7.45, 7.64], [2.08, 2.96, 9.74], [0.01, 4.42, 9.91], [0.0, 0.05, 11.98], [-6.21, 7.37, 11.88], [2.07, 2.93, 13.99], [0.0, 4.4, 13.99], [0.0, 0.0, 16.06], [-6.22, 7.33, 16.06], [2.07, 2.93, 18.13], [0.0, 4.4, 18.13], [0.0, 0.0, 20.2], [-6.22, 7.33, 20.2], [2.07, 2.93, 22.28], [0.0, 4.4, 22.28], [-8.26, 5.91, 24.27], [-6.19, 7.36, 24.35], [2.2, 3.15, 26.25], [0.09, 4.5, 26.52], [0.13, 0.57, 27.86], [-6.03, 7.55, 28.31], [0.01, 6.3, 8.29], [-2.06, 1.59, 7.64], [-2.07, 2.96, 9.74], [-4.14, 4.42, 9.91], [0.0, 5.91, 11.98], [-2.07, 1.51, 11.88], [-2.07, 2.93, 13.99], [-4.15, 4.4, 13.99], [0.0, 5.86, 16.06], [-2.07, 1.47, 16.06], [-2.07, 2.93, 18.13], [-4.15, 4.4, 18.13], [0.0, 5.86, 20.2], [-2.07, 1.47, 20.2], [-2.07, 2.93, 22.28], [-4.15, 4.4, 22.28], [0.03, 5.88, 24.34], [-2.04, 1.5, 24.36], [-2.03, 3.15, 26.28], [-4.28, 4.26, 26.44], [0.08, 6.05, 28.56], [-2.02, 1.63, 28.32], [0.09, 6.31, 52.84], [2.51, 6.8, 52.8], [-2.32, 5.82, 50.47], [0.09, 6.31, 50.49], [0.09, 6.31, 48.03], [-0.25, 8.75, 48.03], [2.51, 6.8, 45.59], [0.09, 6.31, 45.59], [0.09, 6.31, 43.16], [0.44, 3.87, 43.16], [-2.32, 5.82, 40.72], [0.09, 6.31, 40.72], [0.09, 6.31, 38.28], [-0.25, 8.75, 38.28], [-2.32, 5.82, 35.85], [0.09, 6.31, 35.85], [0.1, 6.29, 33.39], [0.45, 3.88, 33.39], [-2.29, 5.82, 30.98], [0.08, 6.25, 30.98], [2.86, 4.35, 52.84], [-3.02, 10.7, 52.8], [0.44, 3.87, 50.47], [2.85, 4.36, 50.49], [2.86, 4.36, 48.03], [2.51, 6.8, 48.03], [-3.01, 10.71, 45.59], [2.86, 4.36, 45.59], [2.86, 4.36, 43.16], [-5.09, 7.78, 43.16], [0.44, 3.87, 40.72], [2.86, 4.36, 40.72], [2.86, 4.36, 38.28], [2.51, 6.8, 38.28], [0.44, 3.87, 35.85], [2.86, 4.36, 35.85], [2.85, 4.35, 33.41], [-5.1, 7.76, 33.39], [0.41, 3.77, 31.03], [2.88, 4.37, 31.09], [-2.67, 8.26, 52.84], [-0.25, 8.75, 52.8], [-5.08, 7.78, 50.47], [-2.67, 8.26, 50.49], [-2.67, 8.26, 48.03], [-3.01, 10.71, 48.03], [-0.25, 8.75, 45.59], [-2.67, 8.26, 45.59], [-2.67, 8.26, 43.16], [-2.32, 5.82, 43.16], [-5.09, 7.78, 40.72], [-2.67, 8.26, 40.72], [-2.67, 8.26, 38.28], [-3.01, 10.71, 38.28], [-5.09, 7.78, 35.85], [-2.67, 8.26, 35.85], [-2.66, 8.26, 33.41], [-2.34, 5.84, 33.4], [-5.04, 7.87, 30.95], [-2.69, 8.38, 31.17], [-1.98, 3.38, 52.84], [0.44, 3.87, 52.8], [-0.25, 8.75, 50.47], [-1.98, 3.38, 50.49], [-1.98, 3.38, 48.03], [-2.32, 5.82, 48.03], [0.44, 3.87, 45.59], [-1.98, 3.38, 45.59], [-1.98, 3.38, 43.16], [2.51, 6.8, 43.16], [-0.25, 8.75, 40.72], [-1.98, 3.38, 40.72], [-1.98, 3.38, 38.28], [-2.32, 5.82, 38.28], [-0.25, 8.75, 35.85], [-1.98, 3.38, 35.85], [-1.99, 3.37, 33.41], [2.47, 6.79, 33.43], [-0.25, 8.75, 30.99], [-1.98, 3.47, 31.14], [0.79, 1.42, 52.84], [-5.09, 7.77, 52.8], [2.52, 6.8, 50.47], [0.78, 1.43, 50.49], [0.79, 1.42, 48.03], [0.44, 3.87, 48.03], [-5.09, 7.78, 45.59], [0.79, 1.42, 45.59], [0.79, 1.42, 43.16], [-3.01, 10.71, 43.16], [2.51, 6.8, 40.72], [0.79, 1.42, 40.72], [0.79, 1.42, 38.28], [0.44, 3.87, 38.28], [2.51, 6.8, 35.85], [0.79, 1.42, 35.85], [0.8, 1.41, 33.42], [-2.99, 10.73, 33.41], [2.54, 6.78, 30.99], [0.68, 1.4, 31.15], [-4.74, 5.33, 52.84], [-2.33, 5.82, 52.8], [-3.01, 10.71, 50.47], [-4.75, 5.33, 50.49], [-4.74, 5.33, 48.03], [-5.09, 7.78, 48.03], [-2.32, 5.82, 45.59], [-4.74, 5.33, 45.59], [-4.74, 5.33, 43.16], [-0.25, 8.75, 43.16], [-3.01, 10.71, 40.72], [-4.74, 5.33, 40.72], [-4.74, 5.33, 38.28], [-5.09, 7.78, 38.28], [-3.01, 10.71, 35.85], [-4.74, 5.33, 35.85], [-4.73, 5.35, 33.39], [-0.25, 8.76, 33.34], [-3.04, 10.69, 31.05], [-4.72, 5.3, 30.89]], "relaxed_positions_A": [[-4.14, 6.3, 8.29], [-2.06, 7.45, 7.64], [-2.07, 8.83, 9.74], [-4.14, 10.28, 9.91], [-4.14, 5.91, 11.98], [-2.07, 7.37, 11.88], [-2.07, 8.79, 13.99], [-4.15, 10.26, 13.99], [-4.15, 5.86, 16.06], [-2.07, 7.33, 16.06], [-2.07, 8.79, 18.13], [-4.15, 10.26, 18.13], [-4.15, 5.86, 20.2], [-2.07, 7.33, 20.2], [-2.07, 8.79, 22.28], [-4.15, 10.26, 22.28], [-4.2, 5.78, 24.41], [-2.12, 7.23, 24.28], [-2.17, 8.53, 26.43], [-3.97, 10.35, 26.41], [-4.48, 5.52, 28.6], [-2.26, 6.88, 28.3], [0.01, 0.44, 8.29], [-6.21, 7.45, 7.64], [2.08, 2.96, 9.74], [0.01, 4.42, 9.91], [0.0, 0.05, 11.98], [-6.21, 7.37, 11.88], [2.07, 2.93, 13.99], [0.0, 4.4, 13.99], [0.0, 0.0, 16.06], [-6.22, 7.33, 16.06], [2.07, 2.93, 18.13], [0.0, 4.4, 18.13], [0.0, 0.0, 20.2], [-6.22, 7.33, 20.2], [2.07, 2.93, 22.28], [0.0, 4.4, 22.28], [-8.26, 5.91, 24.29], [-6.18, 7.36, 24.33], [2.2, 3.15, 26.25], [0.08, 4.48, 26.51], [0.16, 0.58, 27.99], [-5.99, 7.57, 28.3], [0.01, 6.3, 8.29], [-2.06, 1.59, 7.64], [-2.07, 2.96, 9.74], [-4.14, 4.42, 9.91], [0.0, 5.91, 11.98], [-2.07, 1.51, 11.88], [-2.07, 2.93, 13.99], [-4.15, 4.4, 13.99], [0.0, 5.86, 16.06], [-2.07, 1.47, 16.06], [-2.07, 2.93, 18.13], [-4.15, 4.4, 18.13], [0.0, 5.86, 20.2], [-2.07, 1.47, 20.2], [-2.07, 2.93, 22.28], [-4.15, 4.4, 22.28], [0.02, 5.88, 24.37], [-2.05, 1.49, 24.35], [-2.04, 3.13, 26.3], [-4.3, 4.23, 26.44], [0.07, 6.03, 28.6], [-2.04, 1.6, 28.31], [0.1, 6.3, 52.82], [2.51, 6.78, 52.79], [-2.32, 5.81, 50.46], [0.09, 6.3, 50.47], [0.1, 6.3, 48.02], [-0.25, 8.74, 48.02], [2.51, 6.79, 45.58], [0.1, 6.3, 45.58], [0.1, 6.3, 43.14], [0.44, 3.86, 43.14], [-2.32, 5.81, 40.71], [0.1, 6.3, 40.71], [0.1, 6.3, 38.27], [-0.25, 8.74, 38.27], [-2.32, 5.81, 35.83], [0.1, 6.3, 35.83], [0.1, 6.28, 33.39], [0.45, 3.86, 33.38], [-2.29, 5.78, 30.99], [0.08, 6.21, 30.97], [2.86, 4.34, 52.82], [-3.02, 10.69, 52.79], [0.44, 3.85, 50.46], [2.85, 4.34, 50.47], [2.86, 4.34, 48.02], [2.51, 6.79, 48.02], [-3.01, 10.69, 45.58], [2.86, 4.34, 45.58], [2.86, 4.34, 43.14], [-5.09, 7.76, 43.14], [0.44, 3.86, 40.71], [2.86, 4.34, 40.71], [2.86, 4.34, 38.27], [2.51, 6.79, 38.27], [0.44, 3.86, 35.83], [2.86, 4.34, 35.83], [2.85, 4.34, 33.42], [-5.09, 7.74, 33.38], [0.41, 3.75, 31.03], [2.88, 4.35, 31.1], [-2.67, 8.25, 52.82], [-0.25, 8.74, 52.79], [-5.08, 7.76, 50.46], [-2.67, 8.25, 50.47], [-2.67, 8.25, 48.02], [-3.01, 10.69, 48.02], [-0.25, 8.74, 45.58], [-2.67, 8.25, 45.58], [-2.67, 8.25, 43.14], [-2.32, 5.81, 43.14], [-5.09, 7.76, 40.71], [-2.67, 8.25, 40.71], [-2.67, 8.25, 38.27], [-3.01, 10.69, 38.27], [-5.09, 7.76, 35.83], [-2.67, 8.25, 35.83], [-2.66, 8.24, 33.41], [-2.34, 5.82, 33.39], [-5.01, 7.89, 30.94], [-2.69, 8.38, 31.17], [-1.98, 3.36, 52.82], [0.44, 3.85, 52.79], [-0.25, 8.74, 50.46], [-1.98, 3.37, 50.47], [-1.98, 3.37, 48.02], [-2.32, 5.81, 48.02], [0.44, 3.86, 45.58], [-1.98, 3.37, 45.58], [-1.98, 3.37, 43.14], [2.51, 6.79, 43.14], [-0.25, 8.74, 40.71], [-1.98, 3.37, 40.71], [-1.98, 3.37, 38.27], [-2.32, 5.81, 38.27], [-0.25, 8.74, 35.83], [-1.98, 3.37, 35.83], [-1.99, 3.35, 33.4], [2.47, 6.77, 33.42], [-0.26, 8.74, 30.98], [-1.98, 3.46, 31.14], [0.79, 1.41, 52.82], [-5.09, 7.76, 52.79], [2.52, 6.79, 50.46], [0.78, 1.41, 50.47], [0.79, 1.41, 48.02], [0.44, 3.86, 48.02], [-5.09, 7.76, 45.58], [0.79, 1.41, 45.58], [0.79, 1.41, 43.14], [-3.01, 10.69, 43.14], [2.51, 6.79, 40.71], [0.79, 1.41, 40.71], [0.79, 1.41, 38.27], [0.44, 3.86, 38.27], [2.51, 6.79, 35.83], [0.79, 1.41, 35.83], [0.8, 1.4, 33.41], [-2.98, 10.72, 33.4], [2.54, 6.76, 31.0], [0.67, 1.37, 31.13], [-4.74, 5.32, 52.82], [-2.33, 5.81, 52.79], [-3.01, 10.69, 50.46], [-4.74, 5.32, 50.47], [-4.74, 5.32, 48.02], [-5.09, 7.76, 48.02], [-2.32, 5.81, 45.58], [-4.74, 5.32, 45.58], [-4.74, 5.32, 43.14], [-0.25, 8.74, 43.14], [-3.01, 10.69, 40.71], [-4.74, 5.32, 40.71], [-4.74, 5.32, 38.27], [-5.09, 7.76, 38.27], [-3.01, 10.69, 35.83], [-4.74, 5.32, 35.83], [-4.73, 5.35, 33.4], [-0.24, 8.74, 33.34], [-3.04, 10.69, 31.07], [-4.72, 5.28, 30.88]], "largest_force_eV_per_A": 0.054}, "run_times": ["structure search with the learned potential PET-MAD and D3 (186 atoms): 262 s on 16 vCPUs (AMD EPYC).", "r²SCAN+rVV10 potentials and edges of a bulk crystal in our DFT code, 2 runs (2 atoms): 4 to 13 s each on 16 vCPUs (AMD EPYC, Intel Xeon).", "HSE06 band edges of a bulk crystal in our DFT code, 2 runs (2 atoms): 5 to 7 s each on 16 vCPUs (AMD EPYC, Intel Xeon).", "r²SCAN+rVV10 relaxation of a slab in our DFT code, 3 runs (66 to 186 atoms): 29 to 552 s each on 16 vCPUs (AMD EPYC).", "r²SCAN+rVV10 single point of a slab in our DFT code, 3 runs (66 to 186 atoms): 30 to 410 s each on 16 vCPUs (AMD EPYC)."]}